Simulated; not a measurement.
{"series": "Pairs of an interstitial O with a defect between the sites in 4H-SiC, at the charge -1", "what_changes": "the partner", "about": "These values are gathered from the members' own records, and the series may have further members that aren't given here. A pair of members is compared in the methods that have both. The methods disagree on it if two put it in opposite orders, each by more than any stated margin, and it's otherwise too close to tell if one is within that margin. Signs are counted likewise. A percentage is null where the mean size is within the margin. Agreement between methods doesn't show that they're right.", "quantities": [{"quantity": "the relaxation volume with the Fermi level tied to the valence band's edge, in Å³", "methods_and_checks": ["Plane-wave PAW DFT, from supercells' stresses, with each method on its own lattice. Against measurements, and as a share of their mean size, HSE06 missed the volumes of 12 dopants in Si, Ge, GaAs and diamond by 20% on average, the pressure shifts of 16 levels in Si, Ge, GaAs and InP by 19%, and the traceless dipoles of 6 defects in Si and diamond by 26%, with every clear sign right. Most of those levels' shifts are largely the band's own. No other host was checked, and so no oxide or nitride."], "members": [{"member": "an interstitial F", "HSE06": 16.3, "DD-r²SCAN": 16.4, "r²SCAN": 16.7}, {"member": "an interstitial H", "HSE06": 12.5, "DD-r²SCAN": 12.6, "r²SCAN": 12.7}, {"member": "an interstitial N", "HSE06": 16.8, "DD-r²SCAN": 17.0, "r²SCAN": 17.3}], "agreement": {"margin": 0.7, "all methods": {"on_each_member's_sign": {"agree": 3, "disagree": 0}, "on_each_pair's_order": {"agree": 2, "disagree": 0, "too_close_to_tell": 1}}, "DD-r²SCAN against HSE06": {"on_each_member's_sign": {"agree": 3, "disagree": 0}, "on_each_pair's_order": {"agree": 2, "disagree": 0, "too_close_to_tell": 1}, "mean_difference": 0.133, "mean_absolute_difference_as_percent_of_the_mean_size": 0.9, "mean_absolute_difference_in_changes_between_members_as_percent_of_their_mean_size": 2.3}, "r²SCAN against HSE06": {"on_each_member's_sign": {"agree": 3, "disagree": 0}, "on_each_pair's_order": {"agree": 2, "disagree": 0, "too_close_to_tell": 1}, "mean_difference": 0.367, "mean_absolute_difference_as_percent_of_the_mean_size": 2.4, "mean_absolute_difference_in_changes_between_members_as_percent_of_their_mean_size": 7.0}}}]}